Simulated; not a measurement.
{"material": "Fm-3m Au(111) on P6₃mc AlN(10-10)", "family": "metals on semiconductors and insulators", "design": {"substrate": "AlN", "film": "Au", "fit": 1}, "method": "One abrupt interface between two stoichiometric slabs in vacuum, at 0 K, with the film strained to the substrate. Indices are on the axes of each space group's standard setting. Each crystal was relaxed beforehand in r²SCAN+rVV10 in VASP. The learned potential PET-MAD ranked its faces and endings, and with D3 chose the arrangement, and but for magnetic metals and some other magnets set the film's thinning and inner displacements and each slab's far face, which DFT holds as they are. r²SCAN+rVV10 in our DFT code (PAW, 480 eV, dipole correction) relaxed up to 6 Å on each side of the interface, and the same atoms of each slab alone, for up to three pairs of endings. The values are those of the pair with the highest work of separation less the cost of its two cuts, which is the potential's less what the bare slabs gain in DFT. Band edges are those of the unstrained bulk crystals in HSE06, plus any spin–orbit shift from r²SCAN in VASP, lined up by the atoms' potentials in each slab's middle, and followed to the interface along any field there.", "check_against_measurements": {"summary": "The barriers were compared with published measurements on 249 pairs, whatever face was measured and with a pair's two barriers related by its measured gap, and were 0.45 eV off for electrons and 0.53 for holes (root mean square), with the largest misses on wide gaps. Their differences between two substrates under one metal beat predicting none, though for electrons only narrowly without the gaps of over 5 eV, but those between two metals on one substrate didn't: they were 0.44 eV off against 0.38, though 70% of those measured at 0.2 eV or more had the right sign. The works were compared with those of 62 pairs, mostly from liquid drops on ceramics or glass and then raised by 28% (the median by which the solid metals' calculated surface energies exceed their liquids' measured surface tensions), and were 0.76 J/m² too high on average, most of all on nitrides, SiC and diamond, and their differences were worse than predicting none (1.04 against 0.54 J/m²). The dipole is unchecked. Where two metals' barriers were calculated to differ by 0.65 eV or more, the measured difference was typically a third of that, so a ranking of metals is the calculation's, and may not hold in real contacts. The 25 electron barriers that were calculated at 0.6 eV or less, with 1.5 eV or more for holes, were 0.5 eV too low on average. About a fifth of the library was added after this comparison: most of its magnets, ordered alloys and semimetals, every crystal of over 24 atoms, and those with Pr, Nd or a noble gas. Eleven electron barriers with those metals, seven of them Cr's, were then 0.77 eV off, or 0.43 without Cr on BN, which was 2.2 eV too low. Three more were stopped unfinished.", "properties": {"electron barrier": {"bar": "missed, with an error in a change of substrate of 0.63 eV, against a bar of 0.40 and 1.31 for predicting no change", "least_change_taken_as_resolved": "0.65 eV"}, "hole barrier": {"bar": "missed, with an error in a change of substrate of 0.80 eV, against a bar of 0.40 and 1.71 for predicting no change", "least_change_taken_as_resolved": "0.8 eV"}}, "failed": {"a barrier's change between two metals on one substrate": "an error of 0.44 eV, against a bar of 0.40 and 0.38 for predicting no change", "work of separation": "an error in a change of 1.04 J/m², against a bar of 0.45 and 0.54 for predicting no change"}}, "warnings": ["Nothing tests how far the two crystals would react in time, or whether this interface could be grown. Other faces, endings or oxygen contents can give very different values."], "caution": "Some of these results are doubtful; see the notes after them.", "substrate": {"formula": "AlN", "space_group": "P6_3mc", "lattice_lengths_A": [3.102, 3.102, 4.972], "face": "(10-10)", "cells_in_the_ending": 1, "outer_planes_before_relaxing": "AlN, AlN at 0.9 Å, AlN at 2.7 Å", "on_the_relaxed_bare_face": "each element's outermost atom lies at a depth of 0.0 Å for N and 0.2 Å for Al", "hse06_gap_eV": 5.64, "r2scan_rvv10_gap_without_spin_orbit_coupling_eV": 4.88, "spin_orbit_coupling_included": false, "bare_ionisation_energy_eV": 6.85, "bare_electron_affinity_eV": 1.21}, "film": {"formula": "Au", "space_group": "Fm-3m", "lattice_lengths_A": [4.112, 4.112, 4.112], "face": "(111)", "cells_in_the_ending": 1, "outer_planes_before_relaxing": "Au, Au at 2.4 Å", "note": "The lattice lengths are the unstrained crystal's, and the bare levels the strained film's.", "bare_work_function_eV": 5.18}, "fit": "10 cells of Au(111) on 5 of AlN(10-10), with [21-3] along [2-423], in 77.1 Å² and 190 atoms; the film is strained by +4.8% and +0.5% in the plane and −3.5% along its normal", "values": {"electron_barrier_eV": 3.18, "hole_barrier_eV": 2.46, "work_of_separation_J_per_m2": 1.86, "shortest_distance_across_A": 2.17, "interface_dipole_eV": 0.79}, "standard_errors": {}, "definitions": {"electron_barrier_eV": "The substrate's conduction edge less the Fermi level.", "hole_barrier_eV": "The Fermi level less the substrate's valence edge.", "work_of_separation_J_per_m2": "The energy to part the interface into two relaxed slabs, with the film still strained.", "shortest_distance_across_A": "The shortest distance between an atom of the substrate and one of the film.", "interface_dipole_eV": "How far joining raises the film's levels against the substrate's, from where a common vacuum level puts them."}, "search": ["the learned potential PET-MAD, with D3's dispersion, relaxed 32 placings, and has a work of separation of 1.77 J/m² for this one", "AlN ends, before relaxing and in one cell of its face, in AlN, AlN at 0.9 Å, AlN at 2.7 Å"], "other_endings": [], "bonding": "shortest distance across 2.17 Å (Au–N, the film's atom first); contacts within 1.17 times their covalent radii and 0.7 Å of both atoms' shortest: Au–N 6.5 per nm² at 2.17–2.26 Å, Au–Al 11.7 per nm² at 2.56–2.94 Å", "structure": {"cell_A": [[-6.203, 4.972, 0.0], [-3.102, -9.944, 0.0], [0.0, 0.0, 43.2]], "symbols": "Al N Al N Al N Al N Al N Al N Al N Al N Al N Al N Al N Al N Al N Al N Al N Al N Al N Al N Al N Al N Al N Al N Al N Al N Al N Al N Al N Al N Al N Al N Al N Al N Al N Al N Al N Al N Al N Al N Al N Al N Al N Al N Al N Al N Al N Al N Al N Al N Al N Al N Al N Al N Al N Al N Al N Al N Al N Al N Al N Al N Al N Al N Al N Al N Al N Al N Al N Al N Al N Al N Au Au Au Au Au Au Au Au Au Au Au Au Au Au Au Au Au Au Au Au Au Au Au Au Au Au Au Au Au Au Au Au Au Au Au Au Au Au Au Au Au Au Au Au Au Au Au Au Au Au", "substrate_atoms": 140, "positions_from_the_learned_potential_A": [[-3.1, -0.13, 7.55], [-3.1, -1.88, 7.36], [-4.65, -2.47, 8.12], [-4.65, -4.37, 8.19], [-4.65, -0.02, 10.03], [-4.65, -1.91, 10.0], [-6.2, -2.48, 10.88], [-6.2, -4.39, 10.88], [-3.1, -0.01, 12.68], [-3.1, -1.91, 12.68], [-4.65, -2.49, 13.57], [-4.65, -4.39, 13.57], [-4.65, -0.01, 15.36], [-4.65, -1.91, 15.36], [-6.2, -2.49, 16.26], [-6.2, -4.39, 16.26], [-3.1, -0.01, 18.05], [-3.1, -1.91, 18.05], [-4.65, -2.49, 18.95], [-4.65, -4.39, 18.95], [-4.65, -0.01, 20.74], [-4.65, -1.9, 20.74], [-6.2, -2.5, 21.61], [-6.2, -4.39, 21.61], [-3.1, -0.0, 23.43], [-3.1, -1.88, 23.43], [-4.65, -2.5, 24.25], [-4.66, -4.34, 24.22], [-6.21, -5.11, 7.55], [-6.2, -6.86, 7.36], [-4.65, 2.5, 8.12], [-4.65, 0.6, 8.19], [-7.76, -4.99, 10.03], [-4.65, 3.06, 10.0], [-6.2, 2.49, 10.88], [-6.2, 0.59, 10.88], [-6.2, -4.98, 12.68], [-6.2, -6.88, 12.68], [-4.65, 2.48, 13.57], [-4.65, 0.58, 13.57], [-7.75, -4.98, 15.36], [-4.65, 3.07, 15.36], [-6.2, 2.48, 16.26], [-6.2, 0.58, 16.26], [-6.2, -4.98, 18.05], [-6.2, -6.88, 18.05], [-4.65, 2.48, 18.95], [-4.65, 0.58, 18.95], [-7.75, -4.98, 20.73], [-4.65, 3.07, 20.74], [-6.2, 2.47, 21.61], [-6.2, 0.58, 21.63], [-6.19, -4.98, 23.41], [-6.19, -6.87, 23.42], [-4.64, 2.45, 24.26], [-4.65, 0.61, 24.23], [-6.21, 4.84, 7.55], [-6.2, 3.09, 7.36], [-1.55, -2.47, 8.12], [-1.55, -4.37, 8.19], [-1.55, -0.02, 10.03], [-1.55, -1.91, 10.0], [-3.1, -2.48, 10.88], [-3.1, -4.39, 10.88], [-6.2, 4.96, 12.68], [-6.2, 3.07, 12.68], [-1.55, -2.49, 13.57], [-1.55, -4.39, 13.57], [-1.55, -0.01, 15.36], [-1.55, -1.91, 15.36], [-3.1, -2.49, 16.26], [-3.1, -4.39, 16.26], [-6.2, 4.96, 18.05], [-6.2, 3.07, 18.05], [-1.55, -2.49, 18.95], [-1.55, -4.39, 18.95], [-1.55, -0.01, 20.73], [-1.55, -1.9, 20.74], [-3.1, -2.5, 21.61], [-3.1, -4.39, 21.63], [-6.2, 4.96, 23.42], [-6.19, 3.09, 23.42], [-1.54, -2.48, 24.26], [-1.55, -4.32, 24.23], [-3.1, -5.11, 7.55], [-3.1, -6.86, 7.36], [-4.65, -7.44, 8.12], [-1.55, 0.6, 8.19], [-4.65, -4.99, 10.03], [-4.65, -6.88, 10.0], [-6.2, -7.45, 10.88], [-3.1, 0.59, 10.88], [-3.1, -4.98, 12.68], [-3.1, -6.88, 12.68], [-4.65, -7.47, 13.57], [-1.55, 0.58, 13.57], [-4.65, -4.98, 15.36], [-4.65, -6.88, 15.36], [-3.1, 2.48, 16.26], [-3.1, 0.58, 16.26], [-3.1, -4.98, 18.05], [-3.1, -6.88, 18.05], [-4.65, -7.47, 18.95], [-1.55, 0.58, 18.95], [-4.65, -4.98, 20.73], [-4.65, -6.87, 20.74], [-3.1, 2.47, 21.61], [-3.1, 0.58, 21.63], [-3.1, -4.97, 23.43], [-3.11, -6.85, 23.42], [-4.65, -7.52, 24.28], [-1.55, 0.57, 24.27], [-6.21, -0.13, 7.55], [-6.2, -1.88, 7.36], [-7.75, -2.47, 8.12], [-7.76, -4.37, 8.19], [-7.76, -0.02, 10.03], [-7.76, -1.91, 10.0], [-3.1, -7.45, 10.88], [-3.1, -9.36, 10.88], [-6.2, -0.01, 12.68], [-6.2, -1.91, 12.68], [-7.75, -2.49, 13.57], [-7.75, -4.39, 13.57], [-7.75, -0.01, 15.36], [-7.75, -1.91, 15.36], [-3.1, -7.47, 16.26], [-3.1, -9.36, 16.26], [-6.2, -0.01, 18.05], [-6.2, -1.91, 18.05], [-7.75, -2.49, 18.95], [-7.75, -4.39, 18.95], [-7.75, -0.01, 20.73], [-7.75, -1.9, 20.74], [-3.1, -7.47, 21.61], [-3.11, -9.36, 21.62], [-6.21, 0.01, 23.44], [-6.21, -1.87, 23.43], [-7.76, -2.51, 24.25], [-7.74, -4.35, 24.17], [-5.8, -2.72, 35.84], [-6.3, -4.37, 33.51], [-7.42, -3.05, 31.23], [-5.66, -2.85, 28.94], [-7.67, -4.52, 26.33], [-2.39, -6.69, 35.84], [-2.89, -8.35, 33.51], [-4.0, -7.03, 31.23], [-2.25, -6.7, 29.0], [-3.26, -7.3, 26.55], [-6.42, 0.27, 35.84], [-6.92, -1.39, 33.51], [-1.83, -5.04, 31.23], [-6.34, 0.23, 28.84], [-6.73, -1.81, 26.6], [-4.25, 2.26, 35.84], [-4.75, 0.6, 33.51], [-5.87, 1.92, 31.23], [-4.29, 2.26, 28.98], [-4.7, 0.32, 26.46], [-5.18, -5.7, 35.84], [-5.68, -7.35, 33.51], [-6.8, -6.03, 31.23], [-5.09, -5.7, 28.89], [-6.01, -7.31, 26.61], [-3.01, -3.71, 35.84], [-3.51, -5.37, 33.51], [-4.62, -4.04, 31.23], [-2.86, -3.8, 28.89], [-4.69, -4.87, 26.35], [-0.84, -1.72, 35.84], [-1.33, -3.38, 33.51], [-2.45, -2.05, 31.23], [-0.96, -1.62, 28.86], [-1.63, -4.15, 26.45], [-7.97, -4.7, 35.84], [-5.37, 3.58, 33.51], [-0.28, -0.06, 31.23], [-7.92, -4.74, 28.94], [-5.71, 2.93, 26.58], [-3.63, -0.73, 35.84], [-4.13, -2.38, 33.51], [-5.25, -1.06, 31.23], [-3.6, -0.6, 28.9], [-3.84, -2.28, 26.68], [-4.56, -8.68, 35.84], [-1.96, -0.39, 33.51], [-3.07, 0.93, 31.23], [-4.47, -8.64, 28.85], [-1.67, -0.27, 26.37]], "relaxed_positions_A": [[-3.1, -0.13, 7.55], [-3.1, -1.88, 7.36], [-4.65, -2.47, 8.12], [-4.65, -4.37, 8.19], [-4.65, -0.02, 10.03], [-4.65, -1.91, 10.0], [-6.2, -2.48, 10.88], [-6.2, -4.39, 10.88], [-3.1, -0.01, 12.68], [-3.1, -1.91, 12.68], [-4.65, -2.49, 13.57], [-4.65, -4.39, 13.57], [-4.65, -0.01, 15.36], [-4.65, -1.91, 15.36], [-6.2, -2.49, 16.26], [-6.2, -4.39, 16.26], [-3.1, -0.01, 18.05], [-3.1, -1.91, 18.05], [-4.65, -2.49, 18.95], [-4.65, -4.39, 18.95], [-4.65, -0.01, 20.74], [-4.65, -1.91, 20.74], [-6.2, -2.5, 21.63], [-6.2, -4.39, 21.62], [-3.11, 0.0, 23.44], [-3.11, -1.88, 23.43], [-4.65, -2.5, 24.28], [-4.65, -4.34, 24.21], [-6.21, -5.11, 7.55], [-6.2, -6.86, 7.36], [-4.65, 2.5, 8.12], [-4.65, 0.6, 8.19], [-7.76, -4.99, 10.03], [-4.65, 3.06, 10.0], [-6.2, 2.49, 10.88], [-6.2, 0.59, 10.88], [-6.2, -4.98, 12.68], [-6.2, -6.88, 12.68], [-4.65, 2.48, 13.57], [-4.65, 0.58, 13.57], [-7.75, -4.98, 15.36], [-4.65, 3.07, 15.36], [-6.2, 2.48, 16.26], [-6.2, 0.58, 16.26], [-6.2, -4.98, 18.05], [-6.2, -6.88, 18.05], [-4.65, 2.48, 18.95], [-4.65, 0.58, 18.95], [-7.75, -4.98, 20.74], [-4.65, 3.07, 20.74], [-6.2, 2.47, 21.62], [-6.2, 0.58, 21.64], [-6.19, -4.98, 23.42], [-6.19, -6.87, 23.43], [-4.64, 2.46, 24.28], [-4.65, 0.62, 24.24], [-6.21, 4.84, 7.55], [-6.2, 3.09, 7.36], [-1.55, -2.47, 8.12], [-1.55, -4.37, 8.19], [-1.55, -0.02, 10.03], [-1.55, -1.91, 10.0], [-3.1, -2.48, 10.88], [-3.1, -4.39, 10.88], [-6.2, 4.96, 12.68], [-6.2, 3.07, 12.68], [-1.55, -2.49, 13.57], [-1.55, -4.39, 13.57], [-1.55, -0.01, 15.36], [-1.55, -1.91, 15.36], [-3.1, -2.49, 16.26], [-3.1, -4.39, 16.26], [-6.2, 4.96, 18.05], [-6.2, 3.07, 18.05], [-1.55, -2.49, 18.95], [-1.55, -4.39, 18.95], [-1.55, -0.01, 20.74], [-1.55, -1.91, 20.74], [-3.1, -2.5, 21.63], [-3.1, -4.39, 21.63], [-6.2, 4.97, 23.43], [-6.19, 3.09, 23.42], [-1.54, -2.45, 24.28], [-1.56, -4.3, 24.25], [-3.1, -5.11, 7.55], [-3.1, -6.86, 7.36], [-4.65, -7.44, 8.12], [-1.55, 0.6, 8.19], [-4.65, -4.99, 10.03], [-4.65, -6.88, 10.0], [-6.2, -7.45, 10.88], [-3.1, 0.59, 10.88], [-3.1, -4.98, 12.68], [-3.1, -6.88, 12.68], [-4.65, -7.47, 13.57], [-1.55, 0.58, 13.57], [-4.65, -4.98, 15.36], [-4.65, -6.88, 15.36], [-3.1, 2.48, 16.26], [-3.1, 0.58, 16.26], [-3.1, -4.98, 18.05], [-3.1, -6.88, 18.05], [-4.65, -7.47, 18.95], [-1.55, 0.58, 18.95], [-4.65, -4.98, 20.74], [-4.65, -6.88, 20.74], [-3.1, 2.47, 21.62], [-3.1, 0.58, 21.63], [-3.1, -4.96, 23.45], [-3.11, -6.85, 23.43], [-4.65, -7.52, 24.32], [-1.55, 0.57, 24.26], [-6.21, -0.13, 7.55], [-6.2, -1.88, 7.36], [-7.75, -2.47, 8.12], [-7.76, -4.37, 8.19], [-7.76, -0.02, 10.03], [-7.76, -1.91, 10.0], [-3.1, -7.45, 10.88], [-3.1, -9.36, 10.88], [-6.2, -0.01, 12.68], [-6.2, -1.91, 12.68], [-7.75, -2.49, 13.57], [-7.75, -4.39, 13.57], [-7.75, -0.01, 15.36], [-7.75, -1.91, 15.36], [-3.1, -7.47, 16.26], [-3.1, -9.36, 16.26], [-6.2, -0.01, 18.05], [-6.2, -1.91, 18.05], [-7.75, -2.49, 18.95], [-7.75, -4.39, 18.95], [-7.75, -0.01, 20.74], [-7.75, -1.91, 20.74], [-3.1, -7.47, 21.63], [-3.1, -9.36, 21.62], [-6.21, 0.02, 23.46], [-6.2, -1.87, 23.44], [-7.76, -2.51, 24.28], [-7.74, -4.34, 24.17], [-5.81, -2.71, 35.81], [-6.31, -4.36, 33.48], [-7.43, -3.04, 31.19], [-5.68, -2.87, 28.93], [-7.63, -4.52, 26.33], [-2.4, -6.68, 35.81], [-2.9, -8.34, 33.48], [-4.02, -7.02, 31.19], [-2.24, -6.7, 29.0], [-3.28, -7.37, 26.58], [-6.43, 0.28, 35.81], [-6.93, -1.38, 33.48], [-1.85, -5.03, 31.19], [-6.37, 0.27, 28.8], [-6.78, -1.79, 26.64], [-4.26, 2.26, 35.81], [-4.76, 0.61, 33.48], [-5.88, 1.93, 31.19], [-4.29, 2.29, 29.0], [-4.69, 0.31, 26.43], [-5.19, -5.69, 35.81], [-5.69, -7.35, 33.48], [-6.81, -6.02, 31.19], [-5.07, -5.71, 28.87], [-6.0, -7.35, 26.65], [-3.02, -3.7, 35.81], [-3.52, -5.36, 33.48], [-4.64, -4.03, 31.19], [-2.88, -3.81, 28.87], [-4.65, -4.9, 26.33], [-0.85, -1.71, 35.81], [-1.35, -3.37, 33.48], [-2.47, -2.05, 31.19], [-1.03, -1.58, 28.81], [-1.65, -4.13, 26.44], [-7.99, -4.7, 35.81], [-5.38, 3.59, 33.48], [-0.3, -0.06, 31.19], [-7.94, -4.75, 28.93], [-5.65, 2.93, 26.62], [-3.64, -0.72, 35.81], [-4.14, -2.37, 33.48], [-5.26, -1.05, 31.19], [-3.65, -0.55, 28.89], [-3.91, -2.29, 26.72], [-4.57, -8.67, 35.81], [-1.97, -0.39, 33.48], [-3.09, 0.94, 31.19], [-4.49, -8.64, 28.84], [-1.65, -0.4, 26.3]], "largest_force_eV_per_A": 0.055}, "notes_on_the_results": {"known_limit": "Against measurements of liquid metals on crystals with a gap, this method's works of separation did worse than predicting no change. They are those of ideal, clean faces, and can be many times the measured ones, above all on diamond, SiC and nitrides. ", "warnings": ["The joined cell has rearranged, moving an atom of Au in Au by 1.4 Å, and another search could end elsewhere."]}, "run_times": ["structure search with the learned potential PET-MAD and D3 (190 atoms): 365 s on 16 vCPUs (AMD EPYC).", "r²SCAN+rVV10 potentials and edges of a bulk crystal in our DFT code (4 atoms): 4 s on 16 vCPUs (AMD EPYC).", "HSE06 band edges of a bulk crystal in our DFT code (4 atoms): 8 s on 16 vCPUs (Intel Xeon).", "r²SCAN+rVV10 relaxation of a slab in our DFT code, 3 runs (50 to 190 atoms): 45 to 558 s each on 16 vCPUs (AMD EPYC, Intel Xeon).", "r²SCAN+rVV10 single point of a slab in our DFT code, 3 runs (50 to 190 atoms): 79 to 379 s each on 16 vCPUs (AMD EPYC, Intel Xeon)."]}